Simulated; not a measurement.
{"series": "Adsorption of compounds of Hf on fluorinated β-Ga₂O₃(010), with 2.9 terminal F and 8.7 bridging F per nm²", "what_changes": "the ligands", "about": "These values are gathered from the members' own records, and the series may have further members that aren't given here. A pair of members is compared in the methods that have both. The methods disagree on it if two put it in opposite orders, each by more than any stated margin, and it's otherwise too close to tell if one is within that margin. Signs are counted likewise. A percentage is null where the mean size is within the margin. Agreement between methods doesn't show that they're right.", "quantities": [{"quantity": "adsorption energy, in eV", "methods_and_checks": ["Plane-wave PAW DFT, with one adsorbate in a periodic slab's cell. A learned potential proposed the poses, r²SCAN+rVV10 relaxed the best, and the other functionals took its lowest structure, which they relaxed again on metals and left as it was elsewhere, so another form may be lower in them. Each value is for the lowest structure found in which the adsorbate stays whole, counted from the clean slab and the free adsorbate, and is negative for binding. A member that reacted in every start, or in effect in its lowest structure, is missing. Reactions weren't searched for and no barrier was calculated, so a member with no remark on a lower product may be only metastable too. Members can also differ in their cell, as each one's coverage shows, and unlike surfaces in their slab's thickness and in how fully they're ended."], "members": [{"member": "HfCl4", "note": "0.7 per nm²; Hf bonded to the surface's F at 2.16 Å, with 1 Ga–F bond of the slab opened; counted from a metastable form of the clean slab; the search also met a lower product of a reaction, at -2.49 eV in r²SCAN+rVV10; its class is unchecked against measurements", "r²SCAN+rVV10": -2.27, "rev-vdW-DF2": -1.6, "RPBE-D3": -0.78, "HSE06-D3": -2.13, "ωB97M-V": -2.26}, {"member": "Hf(NMe2)4", "note": "0.7 per nm²; Hf bonded to the surface's F at 2.14 Å, with 1 Ga–F bond of the slab opened; counted from a metastable form of the clean slab; its class is unchecked against measurements", "r²SCAN+rVV10": -4.02, "rev-vdW-DF2": -3.36, "RPBE-D3": -3.06, "HSE06-D3": -3.79, "ωB97M-V": -4.07}, {"member": "HfCp(NMe2)3", "note": "0.7 per nm²; Hf bonded to the surface's F at 2.15 Å; counted from a metastable form of the clean slab; its class is unchecked against measurements", "r²SCAN+rVV10": -3.35, "rev-vdW-DF2": -2.75, "RPBE-D3": -2.49, "HSE06-D3": -3.16, "ωB97M-V": -3.51}, {"member": "Hf(NEtMe)4", "note": "0.5 per nm²; Hf bonded to the surface's F at 2.18 Å, with 1 Ga–F bond of the slab opened; counted from a metastable form of the clean slab; its class is unchecked against measurements", "r²SCAN+rVV10": -3.84, "rev-vdW-DF2": -3.16, "RPBE-D3": -2.89, "HSE06-D3": -3.65, "ωB97M-V": -3.87}], "agreement": {"margin": 0.05, "all methods": {"on_each_member's_sign": {"agree": 4, "disagree": 0}, "on_each_pair's_order": {"agree": 6, "disagree": 0}}, "rev-vdW-DF2 against r²SCAN+rVV10": {"on_each_member's_sign": {"agree": 4, "disagree": 0}, "on_each_pair's_order": {"agree": 6, "disagree": 0}, "mean_difference": 0.652, "mean_absolute_difference_as_percent_of_the_mean_size": 19.4, "mean_absolute_difference_in_changes_between_members_as_percent_of_their_mean_size": 4.4}, "RPBE-D3 against r²SCAN+rVV10": {"on_each_member's_sign": {"agree": 4, "disagree": 0}, "on_each_pair's_order": {"agree": 6, "disagree": 0}, "mean_difference": 1.06, "mean_absolute_difference_as_percent_of_the_mean_size": 31.6, "mean_absolute_difference_in_changes_between_members_as_percent_of_their_mean_size": 33.1}, "HSE06-D3 against r²SCAN+rVV10": {"on_each_member's_sign": {"agree": 4, "disagree": 0}, "on_each_pair's_order": {"agree": 6, "disagree": 0}, "mean_difference": 0.187, "mean_absolute_difference_as_percent_of_the_mean_size": 5.6, "mean_absolute_difference_in_changes_between_members_as_percent_of_their_mean_size": 4.7}, "ωB97M-V against r²SCAN+rVV10": {"on_each_member's_sign": {"agree": 4, "disagree": 0}, "on_each_pair's_order": {"agree": 6, "disagree": 0}, "mean_difference": -0.0575, "mean_absolute_difference_as_percent_of_the_mean_size": 1.9, "mean_absolute_difference_in_changes_between_members_as_percent_of_their_mean_size": 9.2}}}]}